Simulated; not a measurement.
{"material": "F-43m CdTe(110) on P6₃/mmc BN(0001)", "family": "junctions of semiconductors and insulators", "design": {"substrate": "BN", "film": "CdTe", "fit": 1}, "method": "One abrupt interface between two stoichiometric slabs in vacuum, at 0 K, with the film strained to the substrate. Indices are on the axes of each space group's standard setting. Each crystal was relaxed beforehand in r²SCAN+rVV10 in VASP. The learned potential PET-MAD ranked its faces and endings, and with D3 chose the arrangement, and but for magnetic metals and some other magnets set the film's thinning and inner displacements and each slab's far face, which DFT holds as they are. r²SCAN+rVV10 in our DFT code (PAW, 480 eV, dipole correction) relaxed up to 6 Å on each side of the interface, and the same atoms of each slab alone, for up to three pairs of endings. The values are those of the pair with the highest work of separation less the cost of its two cuts, which is the potential's less what the bare slabs gain in DFT. Band edges are those of the unstrained bulk crystals in HSE06, plus any spin–orbit shift from r²SCAN in VASP, lined up by the atoms' potentials in each slab's middle, and followed to the interface along any field there.", "check_against_measurements": {"summary": "The valence offsets were compared with published measurements on 103 pairs, whatever face was measured, and the conduction offsets on 40, many of them derived from measured gaps. They were 0.91 and 0.93 eV off (root mean square). Half of the valence offsets were within 0.38 eV, but 19 missed by over 1 eV, and the worst by 3.9 eV. Sorted afterwards, those with a face that is said to be made neutral by a partly filled plane, or with a warning of a field, did no better than predicting no change, and those with a gap of over 6 eV were about 1.2 eV off. The work and the dipole are unchecked. About a fifth of the library was added after this comparison: most of its magnets, ordered alloys and semimetals, every crystal of over 24 atoms, and those with Pr, Nd or a noble gas.", "properties": {"valence offset": {"bar": "missed, with a mean error in a change of 0.92 eV, against a bar of 0.35 and 1.76 for predicting no change", "least_change_taken_as_resolved": "0.95 eV"}, "conduction offset": {"bar": "missed, with a mean error in a change of 0.70 eV, against a bar of 0.35 and 1.42 for predicting no change", "least_change_taken_as_resolved": "0.95 eV"}}}, "known_limit": "Our DFT code often warns that a k-mesh, which is shifted off Γ, lacks the crystal's symmetry. For 107 bulk crystals with that warning, the HSE06 gaps were within 0.1 eV of VASP's. Its effect on the slabs is untested.", "warnings": ["Nothing tests how far the two crystals would react in time, or whether this interface could be grown. Other faces, endings or oxygen contents can give very different values."], "substrate": {"formula": "BN", "space_group": "P6_3/mmc", "lattice_lengths_A": [2.502, 2.502, 6.471], "face": "(0001)", "cells_in_the_ending": 1, "outer_planes_before_relaxing": "BN, BN at 3.2 Å", "on_the_relaxed_bare_face": "each element's outermost atom lies at a depth of 0.0 Å for B and 0.0 Å for N", "hse06_gap_eV": 5.52, "r2scan_rvv10_gap_without_spin_orbit_coupling_eV": 4.72, "spin_orbit_coupling_included": false, "bare_ionisation_energy_eV": 6.58, "bare_electron_affinity_eV": 1.07}, "film": {"formula": "CdTe", "space_group": "F-43m", "lattice_lengths_A": [6.527, 6.527, 6.527], "face": "(110)", "cells_in_the_ending": 1, "outer_planes_before_relaxing": "CdTe, CdTe at 2.3 Å", "on_the_relaxed_bare_face": "each element's outermost atom lies at a depth of 0.0 Å for Te and 0.8 Å for Cd", "note": "The lattice lengths are the unstrained crystal's, and the bare levels the strained film's.", "hse06_gap_eV": 1.29, "r2scan_rvv10_gap_without_spin_orbit_coupling_eV": 1.17, "spin_orbit_coupling_included": true, "bare_ionisation_energy_eV": 5.43, "bare_electron_affinity_eV": 4.14}, "fit": "2 cells of CdTe(110) on 11 of BN(0001), with [001] along [5-4-10], in 59.6 Å² and 172 atoms; the film is strained by +2.8% and −3.6% in the plane and +0.2% along its normal", "values": {"valence_offset_eV": 1.34, "conduction_offset_eV": -2.89, "work_of_separation_J_per_m2": 0.2, "shortest_distance_across_A": 3.52, "interface_dipole_eV": 0.19, "alignment": "straddling (type I), with the lower conduction edge in CdTe and the higher valence edge in CdTe"}, "standard_errors": {}, "definitions": {"valence_offset_eV": "The film's valence edge less the substrate's.", "conduction_offset_eV": "The film's conduction edge less the substrate's.", "work_of_separation_J_per_m2": "The energy to part the interface into two relaxed slabs, with the film still strained.", "shortest_distance_across_A": "The shortest distance between an atom of the substrate and one of the film.", "interface_dipole_eV": "How far joining raises the film's levels against the substrate's, from where a common vacuum level puts them."}, "search": ["the learned potential PET-MAD, with D3's dispersion, relaxed 32 placings, and has a work of separation of 0.22 J/m² for this one", "BN ends, before relaxing and in one cell of its face, in BN, BN at 3.2 Å", "CdTe ends, before relaxing and in one cell of its face, in CdTe, CdTe at 2.3 Å"], "other_endings": [], "bonding": "shortest distance across 3.52 Å (Te–B, the film's atom first); contacts within 1.17 times their covalent radii and 0.7 Å of both atoms' shortest: none", "structure": {"cell_A": [[-1.251, 6.501, 0.0], [-8.758, -2.167, 0.0], [0.0, 0.0, 56.0]], "symbols": "B N B N B N B N B N B N B N B N B N B N B N B N B N B N B N B N B N B N B N B N B N B N B N B N B N B N B N B N B N B N B N B N B N B N B N B N B N B N B N B N B N B N B N B N B N B N B N B N B N B N B N B N B N B N B N B N B N B N B N B N B N B N B N B N B N B N Cd Te Cd Te Cd Te Cd Te Cd Te Cd Te Cd Te Cd Te Cd Te Cd Te Cd Te Cd Te Cd Te Cd Te Cd Te Cd Te Cd Te Cd Te Cd Te Cd Te", "substrate_atoms": 132, "positions_from_the_learned_potential_A": [[-7.49, 1.44, 7.36], [-6.24, 0.72, 7.36], [-6.27, 0.71, 10.68], [-7.52, 1.44, 10.68], [-7.51, 1.44, 14.05], [-6.26, 0.72, 14.05], [-6.26, 0.72, 17.29], [-7.51, 1.44, 17.29], [-7.5, 1.45, 20.65], [-6.25, 0.73, 20.65], [-6.27, 0.73, 23.99], [-7.52, 1.45, 24.01], [-8.74, 3.61, 7.36], [-7.49, 2.89, 7.36], [-7.52, 2.88, 10.68], [-8.77, 3.6, 10.68], [-8.76, 3.61, 14.05], [-7.51, 2.89, 14.05], [-7.51, 2.89, 17.29], [-8.76, 3.61, 17.29], [-8.76, 3.62, 20.65], [-7.5, 2.89, 20.65], [-7.52, 2.9, 24.0], [-8.77, 3.62, 23.98], [-4.99, 1.44, 7.36], [-3.74, 0.72, 7.36], [-3.76, 0.71, 10.68], [-5.01, 1.44, 10.68], [-5.0, 1.44, 14.05], [-3.75, 0.72, 14.05], [-3.75, 0.72, 17.29], [-5.0, 1.44, 17.29], [-5.0, 1.45, 20.65], [-3.75, 0.73, 20.64], [-3.77, 0.73, 23.98], [-5.02, 1.45, 24.0], [-6.24, 3.61, 7.36], [-4.99, 2.89, 7.36], [-5.01, 2.88, 10.68], [-6.27, 3.6, 10.68], [-6.26, 3.61, 14.05], [-5.0, 2.89, 14.05], [-5.0, 2.89, 17.29], [-6.26, 3.61, 17.29], [-6.25, 3.62, 20.65], [-5.0, 2.89, 20.65], [-5.02, 2.9, 24.01], [-6.27, 3.62, 24.01], [-6.24, -0.72, 7.36], [-6.24, 5.06, 7.36], [-6.27, 5.05, 10.68], [-6.27, -0.73, 10.68], [-6.26, -0.72, 14.05], [-6.26, 5.06, 14.05], [-6.26, 5.06, 17.29], [-6.26, -0.72, 17.29], [-6.25, -0.72, 20.65], [-6.25, 5.06, 20.65], [-6.27, 5.07, 23.97], [-6.27, -0.71, 23.95], [-2.49, 1.44, 7.36], [-1.23, 0.72, 7.36], [-1.26, 0.71, 10.68], [-2.51, 1.44, 10.68], [-2.5, 1.44, 14.05], [-1.25, 0.72, 14.05], [-1.25, 0.72, 17.29], [-2.5, 1.44, 17.29], [-2.5, 1.45, 20.65], [-1.25, 0.73, 20.65], [-1.27, 0.73, 23.97], [-2.52, 1.45, 23.97], [-3.74, 3.61, 7.36], [-2.49, 2.89, 7.36], [-2.51, 2.88, 10.68], [-3.76, 3.6, 10.68], [-3.75, 3.61, 14.05], [-2.5, 2.89, 14.05], [-2.5, 2.89, 17.29], [-3.75, 3.61, 17.29], [-3.75, 3.62, 20.65], [-2.5, 2.89, 20.65], [-2.52, 2.9, 24.0], [-3.77, 3.62, 24.0], [-3.74, -0.72, 7.36], [-3.74, 5.06, 7.36], [-3.76, 5.05, 10.68], [-3.76, -0.73, 10.68], [-3.75, -0.72, 14.05], [-3.75, 5.06, 14.05], [-3.75, 5.06, 17.29], [-3.75, -0.72, 17.29], [-3.75, -0.72, 20.65], [-3.75, 5.06, 20.65], [-3.77, 5.07, 23.98], [-3.77, -0.71, 23.96], [-8.74, -0.72, 7.36], [-7.49, -1.44, 7.36], [-7.52, -1.45, 10.68], [-8.77, -0.73, 10.68], [-8.76, -0.72, 14.05], [-7.51, -1.44, 14.05], [-7.51, -1.44, 17.29], [-8.76, -0.72, 17.29], [-8.76, -0.72, 20.65], [-7.5, -1.44, 20.65], [-7.52, -1.44, 23.97], [-8.77, -0.71, 23.96], [-1.23, 3.61, 7.36], [-8.74, 0.72, 7.36], [-8.77, 0.71, 10.68], [-1.26, 3.6, 10.68], [-1.25, 3.61, 14.05], [-8.76, 0.72, 14.05], [-8.76, 0.72, 17.29], [-1.25, 3.61, 17.29], [-1.25, 3.62, 20.65], [-8.76, 0.73, 20.65], [-8.77, 0.73, 23.99], [-1.27, 3.62, 24.0], [-2.49, 5.78, 7.36], [-1.23, 5.06, 7.36], [-1.26, 5.05, 10.68], [-2.51, 5.77, 10.68], [-2.5, 5.78, 14.05], [-1.25, 5.06, 14.05], [-1.25, 5.06, 17.29], [-2.5, 5.78, 17.29], [-2.5, 5.78, 20.65], [-1.25, 5.06, 20.65], [-1.27, 5.07, 23.99], [-2.52, 5.79, 23.97], [-7.57, 0.81, 47.81], [-5.72, 2.67, 48.64], [-5.95, 4.06, 46.22], [-7.27, -1.32, 46.07], [-7.5, 0.35, 43.82], [-5.7, 2.54, 43.82], [-5.94, 4.14, 41.5], [-7.27, -1.26, 41.5], [-7.5, 0.35, 39.19], [-5.7, 2.54, 39.19], [-5.94, 4.14, 36.88], [-7.27, -1.26, 36.88], [-7.5, 0.35, 34.57], [-5.7, 2.54, 34.56], [-5.94, 4.14, 32.25], [-7.27, -1.26, 32.25], [-7.51, 0.27, 29.86], [-5.71, 2.47, 29.99], [-6.01, 4.59, 28.25], [-7.28, -1.12, 27.45], [-3.2, 1.89, 47.81], [-1.34, 3.75, 48.64], [-1.57, 5.14, 46.22], [-2.89, -0.24, 46.07], [-3.12, 1.43, 43.82], [-1.32, 3.62, 43.82], [-1.56, 5.22, 41.5], [-2.89, -0.17, 41.5], [-3.12, 1.43, 39.19], [-1.32, 3.62, 39.19], [-1.56, 5.22, 36.88], [-2.89, -0.17, 36.88], [-3.12, 1.43, 34.57], [-1.32, 3.62, 34.56], [-1.56, 5.22, 32.25], [-2.89, -0.17, 32.25], [-3.13, 1.35, 29.86], [-1.33, 3.56, 29.99], [-1.63, 5.68, 28.24], [-2.9, -0.04, 27.45]], "relaxed_positions_A": [[-7.49, 1.44, 7.36], [-6.24, 0.72, 7.36], [-6.27, 0.71, 10.68], [-7.52, 1.44, 10.68], [-7.51, 1.44, 14.05], [-6.26, 0.72, 14.05], [-6.26, 0.72, 17.29], [-7.51, 1.44, 17.29], [-7.51, 1.45, 20.63], [-6.25, 0.73, 20.63], [-6.27, 0.73, 23.96], [-7.52, 1.45, 23.98], [-8.74, 3.61, 7.36], [-7.49, 2.89, 7.36], [-7.52, 2.88, 10.68], [-8.77, 3.6, 10.68], [-8.76, 3.61, 14.05], [-7.51, 2.89, 14.05], [-7.51, 2.89, 17.29], [-8.76, 3.61, 17.29], [-8.76, 3.62, 20.63], [-7.51, 2.89, 20.63], [-7.52, 2.9, 23.98], [-8.77, 3.62, 23.96], [-4.99, 1.44, 7.36], [-3.74, 0.72, 7.36], [-3.76, 0.71, 10.68], [-5.01, 1.44, 10.68], [-5.0, 1.44, 14.05], [-3.75, 0.72, 14.05], [-3.75, 0.72, 17.29], [-5.0, 1.44, 17.29], [-5.0, 1.45, 20.63], [-3.75, 0.73, 20.63], [-3.77, 0.73, 23.95], [-5.02, 1.45, 23.97], [-6.24, 3.61, 7.36], [-4.99, 2.89, 7.36], [-5.01, 2.88, 10.68], [-6.27, 3.6, 10.68], [-6.26, 3.61, 14.05], [-5.0, 2.89, 14.05], [-5.0, 2.89, 17.29], [-6.26, 3.61, 17.29], [-6.25, 3.62, 20.63], [-5.0, 2.89, 20.63], [-5.02, 2.9, 23.98], [-6.27, 3.62, 23.98], [-6.24, -0.72, 7.36], [-6.24, 5.06, 7.36], [-6.27, 5.05, 10.68], [-6.27, -0.73, 10.68], [-6.26, -0.72, 14.05], [-6.26, 5.06, 14.05], [-6.26, 5.06, 17.29], [-6.26, -0.72, 17.29], [-6.25, -0.72, 20.63], [-6.25, 5.06, 20.63], [-6.27, 5.07, 23.94], [-6.27, -0.71, 23.93], [-2.49, 1.44, 7.36], [-1.23, 0.72, 7.36], [-1.26, 0.71, 10.68], [-2.51, 1.44, 10.68], [-2.5, 1.44, 14.05], [-1.25, 0.72, 14.05], [-1.25, 0.72, 17.29], [-2.5, 1.44, 17.29], [-2.5, 1.45, 20.63], [-1.25, 0.73, 20.63], [-1.26, 0.73, 23.94], [-2.51, 1.45, 23.94], [-3.74, 3.61, 7.36], [-2.49, 2.89, 7.36], [-2.51, 2.88, 10.68], [-3.76, 3.6, 10.68], [-3.75, 3.61, 14.05], [-2.5, 2.89, 14.05], [-2.5, 2.89, 17.29], [-3.75, 3.61, 17.29], [-3.75, 3.62, 20.63], [-2.5, 2.89, 20.63], [-2.51, 2.9, 23.97], [-3.77, 3.62, 23.98], [-3.74, -0.72, 7.36], [-3.74, 5.06, 7.36], [-3.76, 5.05, 10.68], [-3.76, -0.73, 10.68], [-3.75, -0.72, 14.05], [-3.75, 5.06, 14.05], [-3.75, 5.06, 17.29], [-3.75, -0.72, 17.29], [-3.75, -0.72, 20.63], [-3.75, 5.06, 20.63], [-3.77, 5.07, 23.96], [-3.77, -0.71, 23.93], [-8.74, -0.72, 7.36], [-7.49, -1.44, 7.36], [-7.52, -1.45, 10.68], [-8.77, -0.73, 10.68], [-8.76, -0.72, 14.05], [-7.51, -1.44, 14.05], [-7.51, -1.44, 17.29], [-8.76, -0.72, 17.29], [-8.76, -0.72, 20.63], [-7.51, -1.44, 20.63], [-7.52, -1.43, 23.94], [-8.77, -0.71, 23.94], [-1.23, 3.61, 7.36], [-8.74, 0.72, 7.36], [-8.77, 0.71, 10.68], [-1.26, 3.6, 10.68], [-1.25, 3.61, 14.05], [-8.76, 0.72, 14.05], [-8.76, 0.72, 17.29], [-1.25, 3.61, 17.29], [-1.25, 3.62, 20.63], [-8.76, 0.73, 20.63], [-8.77, 0.73, 23.97], [-1.26, 3.62, 23.98], [-2.49, 5.78, 7.36], [-1.23, 5.06, 7.36], [-1.26, 5.05, 10.68], [-2.51, 5.77, 10.68], [-2.5, 5.78, 14.05], [-1.25, 5.06, 14.05], [-1.25, 5.06, 17.29], [-2.5, 5.78, 17.29], [-2.5, 5.78, 20.63], [-1.25, 5.06, 20.63], [-1.26, 5.07, 23.96], [-2.51, 5.79, 23.95], [-7.58, 0.81, 47.8], [-5.72, 2.66, 48.64], [-5.95, 4.05, 46.22], [-7.27, -1.33, 46.07], [-7.5, 0.34, 43.81], [-5.7, 2.53, 43.81], [-5.94, 4.14, 41.5], [-7.27, -1.26, 41.5], [-7.5, 0.34, 39.19], [-5.7, 2.53, 39.19], [-5.94, 4.14, 36.87], [-7.27, -1.26, 36.87], [-7.5, 0.34, 34.56], [-5.7, 2.53, 34.56], [-5.94, 4.14, 32.25], [-7.27, -1.26, 32.25], [-7.51, 0.27, 29.86], [-5.71, 2.47, 29.98], [-6.01, 4.59, 28.22], [-7.28, -1.12, 27.44], [-3.2, 1.89, 47.8], [-1.34, 3.75, 48.64], [-1.57, 5.14, 46.22], [-2.9, -0.24, 46.07], [-3.12, 1.43, 43.81], [-1.32, 3.61, 43.81], [-1.56, 5.22, 41.5], [-2.89, -0.18, 41.5], [-3.12, 1.43, 39.19], [-1.32, 3.61, 39.19], [-1.56, 5.22, 36.87], [-2.89, -0.18, 36.87], [-3.12, 1.43, 34.56], [-1.32, 3.61, 34.56], [-1.56, 5.22, 32.25], [-2.89, -0.18, 32.25], [-3.13, 1.35, 29.86], [-1.33, 3.56, 29.98], [-1.63, 5.67, 28.22], [-2.91, -0.04, 27.44]], "largest_force_eV_per_A": 0.017}, "run_times": ["structure search with the learned potential PET-MAD and D3 (172 atoms): 705 s on 16 vCPUs (AMD EPYC).", "r²SCAN+rVV10 potentials and edges of a bulk crystal in our DFT code, 2 runs (2 to 4 atoms): 3 to 4 s each on 16 vCPUs (AMD EPYC).", "HSE06 band edges of a bulk crystal in our DFT code, 2 runs (2 to 4 atoms): 4 to 9 s each on 16 vCPUs (AMD EPYC).", "r²SCAN+rVV10 relaxation of a slab in our DFT code, 3 runs (40 to 172 atoms): 37 to 331 s each on 16 vCPUs (AMD EPYC).", "r²SCAN+rVV10 single point of a slab in our DFT code, 3 runs (40 to 172 atoms): 48 to 228 s each on 16 vCPUs (AMD EPYC, Intel Xeon)."]}